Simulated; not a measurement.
{"formula": "Y2GeO4(CO3)", "space_group": "P-1", "property": "phonon spectrum", "method": {"name": "harmonic phonons by finite displacements in r²SCAN", "program": "The DFT code for the forces and phonopy 4.13 for the interpolation, with our own scripts for the force constants and sums", "known_error": "In our tests of r²SCAN on insulators without moments, the highest optical frequency at Γ, without any longitudinal shift, was typically 1.3% from the measured one (91 crystals) and the entropy at 298 K 1.2% (62), with nine in ten within about 6 and 4%, but one soft polar mode was 30% too low."}, "notes": ["The force constants are from frozen waves at 8 distinct wavevectors, on a superlattice that is at least 13 Å across.", "The LO–TO splitting is from Born charges and ε∞ found by perturbation theory with r²SCAN.", "The optical frequencies at Γ are without the shift of the longitudinal modes.", "The sums over the modes are given whether or not the crystal survives to each temperature, and leave out anharmonicity and thermal expansion.", "An instability between the calculated wavevectors could be missed, as could a weak one to a uniform strain.", "The Debye temperature is that of a Debye spectrum with the same mean frequency, and can lie far from the usual one, which rests on the sound waves.", "The dispersion's lines are in the reciprocal axes of the conventional cell, and run from Γ up to the wave that doubles the primitive cell. A point with * is interpolated, which is least sure for the lowest branches, and can make a real mode imaginary. At ζ = 0 the longitudinal modes have their shift for that direction.", "Wavevectors q are in the reciprocal axes of the conventional cell.", "The remaining notes are on the crystal's structure and ground state.", "The gap in r²SCAN is typically 20 to 30% too narrow, by our tests."], "structure": {"cell": {"a": 6.566, "b": 6.703, "c": 6.729, "alpha": 96.78, "beta": 116, "gamma": 92.9}, "sites": [["Y", "2i", 0.2474, 0.3273, 0.3186], ["Y", "2i", 0.2508, 0.0862, 0.8001], ["Ge", "2i", 0.2368, 0.8376, 0.2547], ["C", "2i", 0.3041, 0.5878, 0.7693], ["O", "2i", 0.039, 0.2477, 0.9514], ["O", "2i", 0.1578, 0.712, 0.7543], ["O", "2i", 0.163, 0.0242, 0.4166], ["O", "2i", 0.234, 0.402, 0.669], ["O", "2i", 0.3744, 0.6569, 0.4118], ["O", "2i", 0.3974, 0.9769, 0.1586], ["O", "2i", 0.4821, 0.354, 0.1228]], "relaxed_in": "r²SCAN", "starting_structure": "a guess, made by putting other elements into another crystal's structure, and relaxing or resizing it with learned potentials"}, "values": {"has_imaginary_modes": false, "highest_frequency_cm-1": 1519, "optical_frequencies_at_gamma_cm-1": [79, 86, 114, 124, 139, 147, 151, 153, 161, 171, 179, 190, 190, 193, 198, 211, 212, 222, 230, 238, 246, 247, 258, 265, 273, 284, 297, 301, 302, 315, 327, 330, 336, 356, 357, 385, 387, 411, 429, 459, 463, 475, 484, 682, 684, 685, 701, 713, 721, 755, 777, 779, 797, 815, 827, 847, 855, 1094, 1097, 1377, 1427, 1455, 1466], "highest_longitudinal_frequency_at_gamma_cm-1": 1519, "frequencies_at_zone_boundary_cm-1": {"q = (0, 0, 1/2)": [49, 82, 85, 95, 104, 114, 132, 140, 145, 147, 158, 164, 168, 178, 187, 192, 196, 200, 211, 219, 219, 230, 233, 241, 243, 258, 265, 268, 284, 294, 302, 316, 318, 322, 334, 337, 360, 375, 379, 401, 420, 432, 454, 460, 502, 502, 682, 689, 697, 705, 716, 717, 753, 782, 793, 810, 821, 826, 856, 868, 1095, 1096, 1392, 1408, 1465, 1474], "q = (0, 1/2, 0)": [59, 71, 72, 89, 106, 127, 130, 141, 153, 159, 162, 166, 168, 182, 188, 199, 206, 218, 218, 223, 232, 238, 243, 246, 251, 255, 267, 275, 276, 285, 287, 313, 315, 318, 333, 348, 350, 360, 393, 401, 417, 447, 457, 459, 484, 492, 679, 688, 697, 700, 714, 718, 772, 777, 791, 795, 818, 838, 847, 857, 1094, 1097, 1382, 1445, 1471, 1497], "q = (1/2, 0, 1/2)": [69, 82, 95, 98, 113, 116, 127, 130, 148, 160, 161, 162, 179, 184, 190, 193, 199, 204, 207, 217, 230, 233, 245, 246, 253, 256, 265, 268, 288, 296, 299, 304, 310, 332, 334, 338, 356, 362, 385, 388, 409, 429, 459, 469, 502, 503, 682, 685, 687, 706, 718, 724, 765, 778, 792, 808, 816, 828, 853, 856, 1094, 1097, 1380, 1412, 1478, 1485], "q = (1/2, 0, 0)": [75, 83, 89, 96, 107, 120, 141, 145, 154, 162, 168, 171, 182, 184, 190, 192, 197, 200, 209, 210, 212, 223, 230, 243, 245, 258, 264, 277, 288, 296, 306, 308, 313, 316, 331, 346, 360, 364, 378, 409, 420, 422, 444, 487, 496, 497, 678, 687, 690, 701, 715, 717, 759, 787, 792, 812, 821, 834, 848, 857, 1095, 1096, 1389, 1391, 1487, 1514], "q = (0, 1/2, 1/2)": [88, 96, 105, 106, 114, 126, 132, 138, 153, 156, 165, 169, 178, 182, 182, 192, 192, 206, 210, 215, 230, 235, 241, 248, 253, 258, 263, 280, 283, 283, 288, 310, 314, 315, 330, 343, 362, 372, 383, 390, 409, 440, 456, 469, 490, 500, 682, 682, 697, 700, 712, 724, 754, 777, 784, 813, 823, 833, 855, 868, 1096, 1096, 1409, 1412, 1458, 1480], "q = (1/2, 1/2, 0)": [89, 96, 96, 121, 127, 137, 138, 148, 150, 160, 163, 165, 179, 184, 193, 198, 203, 207, 218, 220, 226, 235, 237, 245, 248, 260, 260, 275, 278, 289, 299, 299, 309, 326, 332, 340, 354, 361, 378, 401, 417, 432, 459, 486, 487, 493, 684, 686, 689, 698, 715, 718, 755, 779, 789, 815, 824, 834, 847, 858, 1096, 1096, 1395, 1407, 1478, 1509], "q = (1/2, 1/2, 1/2)": [89, 104, 109, 118, 119, 130, 131, 143, 146, 147, 166, 172, 181, 187, 188, 194, 194, 204, 215, 225, 232, 234, 242, 256, 257, 260, 263, 266, 279, 285, 292, 308, 310, 321, 337, 344, 358, 359, 381, 387, 423, 438, 454, 478, 482, 505, 682, 684, 694, 709, 713, 719, 755, 785, 792, 796, 818, 833, 853, 857, 1095, 1097, 1385, 1432, 1467, 1485]}, "dispersion_cm-1": {"(ζ, 0, 0)": {"ζ = 0": [0, 0, 0, 79, 87, 114, 124, 139, 147, 151, 155, 161, 173, 179, 190, 193, 195, 203, 211, 211, 229, 230, 241, 247, 247, 258, 273, 284, 297, 299, 302, 304, 326, 327, 330, 337, 357, 376, 387, 391, 428, 429, 463, 467, 475, 514, 682, 684, 685, 701, 713, 721, 762, 777, 797, 802, 827, 837, 847, 855, 1094, 1097, 1377, 1427, 1466, 1518], "ζ = 1/4*": [45, 53, 84, 91, 107, 116, 123, 140, 148, 150, 160, 170, 175, 182, 190, 194, 196, 202, 205, 215, 220, 225, 230, 244, 252, 261, 268, 285, 291, 296, 302, 310, 320, 321, 332, 339, 357, 370, 383, 398, 423, 428, 450, 480, 483, 509, 679, 684, 688, 701, 714, 719, 760, 782, 796, 806, 825, 836, 847, 856, 1094, 1097, 1380, 1411, 1477, 1517], "ζ = 1/2": [75, 83, 89, 96, 107, 120, 141, 145, 154, 162, 168, 171, 182, 184, 190, 192, 197, 200, 209, 210, 212, 223, 230, 243, 245, 258, 264, 277, 288, 296, 306, 308, 313, 316, 331, 346, 360, 364, 378, 409, 420, 422, 444, 487, 496, 497, 678, 687, 690, 701, 715, 717, 759, 787, 792, 812, 821, 834, 848, 857, 1095, 1096, 1389, 1391, 1487, 1514]}, "(0, ζ, 0)": {"ζ = 0": [0, 0, 0, 79, 92, 114, 124, 139, 147, 151, 155, 161, 174, 179, 190, 193, 193, 199, 211, 222, 228, 230, 246, 247, 258, 258, 273, 275, 285, 297, 302, 311, 318, 327, 330, 342, 357, 358, 387, 402, 429, 457, 462, 463, 475, 485, 683, 685, 694, 701, 713, 724, 768, 777, 797, 797, 825, 827, 848, 855, 1095, 1097, 1377, 1454, 1466, 1496], "ζ = 1/4*": [35, 42, 81, 84, 90, 115, 130, 142, 146, 153, 155, 167, 172, 186, 187, 194, 198, 206, 218, 223, 231, 238, 240, 248, 253, 263, 264, 272, 280, 292, 300, 313, 315, 324, 330, 344, 353, 361, 390, 402, 419, 454, 457, 462, 481, 489, 680, 687, 695, 702, 712, 722, 770, 777, 793, 796, 820, 835, 847, 856, 1094, 1097, 1380, 1449, 1469, 1497], "ζ = 1/2": [59, 71, 72, 89, 106, 127, 130, 141, 153, 159, 162, 166, 168, 182, 188, 199, 206, 218, 218, 223, 232, 238, 243, 246, 251, 255, 267, 275, 276, 285, 287, 313, 315, 318, 333, 348, 350, 360, 393, 401, 417, 447, 457, 459, 484, 492, 679, 688, 697, 700, 714, 718, 772, 777, 791, 795, 818, 838, 847, 857, 1094, 1097, 1382, 1445, 1471, 1497]}, "(0, 0, ζ)": {"ζ = 0": [0, 0, 0, 79, 86, 114, 124, 140, 147, 151, 153, 161, 175, 179, 190, 193, 193, 200, 211, 216, 230, 233, 246, 247, 247, 258, 273, 284, 292, 297, 301, 302, 316, 327, 330, 337, 357, 379, 387, 396, 413, 429, 463, 475, 483, 508, 683, 685, 700, 701, 713, 723, 756, 777, 797, 800, 827, 831, 855, 863, 1094, 1097, 1377, 1434, 1466, 1466], "ζ = 1/4*": [35, 52, 80, 87, 96, 114, 128, 137, 140, 151, 155, 160, 163, 176, 188, 191, 200, 206, 214, 219, 222, 232, 237, 245, 250, 258, 267, 277, 281, 297, 303, 308, 320, 322, 331, 337, 358, 377, 380, 405, 412, 433, 455, 468, 492, 507, 683, 687, 698, 704, 714, 720, 754, 780, 794, 805, 825, 828, 855, 866, 1094, 1097, 1382, 1424, 1464, 1472], "ζ = 1/2": [49, 82, 85, 95, 104, 114, 132, 140, 145, 147, 158, 164, 168, 178, 187, 192, 196, 200, 211, 219, 219, 230, 233, 241, 243, 258, 265, 268, 284, 294, 302, 316, 318, 322, 334, 337, 360, 375, 379, 401, 420, 432, 454, 460, 502, 502, 682, 689, 697, 705, 716, 717, 753, 782, 793, 810, 821, 826, 856, 868, 1095, 1096, 1392, 1408, 1465, 1474]}}, "density_of_states": {"bin_width_cm-1": 100, "percent_of_modes": [5, 20, 21, 14, 9, 1, 5, 9, 7, 0, 3, 0, 0, 2, 4, 0]}, "mean_frequency_cm-1": 462, "mean_frequency_by_element_cm-1": {"Y": 182, "Ge": 309, "C": 1006, "O": 485}, "debye_temperature_of_the_mean_frequency_K": 885, "widest_gap_cm-1": 279, "branch_groups": [{"branches": 46, "range_cm-1": [0, 520], "kinetic_energy_percent": {"O": 60, "Y": 26, "Ge": 11}}, {"branches": 6, "range_cm-1": [677, 742], "kinetic_energy_percent": {"O": 90}}, {"branches": 6, "range_cm-1": [753, 839], "kinetic_energy_percent": {"O": 85, "Ge": 10}}, {"branches": 2, "range_cm-1": [847, 870], "kinetic_energy_percent": {"C": 65, "O": 32}}, {"branches": 2, "range_cm-1": [1094, 1098], "kinetic_energy_percent": {"O": 99}}, {"branches": 4, "range_cm-1": [1377, 1519], "kinetic_energy_percent": {"C": 73, "O": 27}}], "zero_point_energy_meV_per_atom": 85.8, "vibrational_free_energy_meV_per_atom": {"50 K": 86, "100 K": 84, "200 K": 76, "298 K": 62, "600 K": -17, "1000 K": -172}, "vibrational_entropy_J_per_K_mol_atoms": {"50 K": 0.9, "100 K": 4.1, "200 K": 11.4, "298 K": 17.6, "600 K": 31.3, "1000 K": 43.0}, "isochoric_heat_capacity_J_per_K_mol_atoms": {"50 K": 2.4, "100 K": 7.3, "200 K": 13.7, "298 K": 17.2, "600 K": 21.8, "1000 K": 23.6}, "isochoric_specific_heat_at_298_K_J_per_g_K": 0.504, "mean_on_site_force_constant_N_per_m": {"Y": 218, "Ge": 613, "C": 877, "O": 310}, "rms_displacement_along_one_axis_at_298_K_Å": {"Y": 0.072, "Ge": 0.062, "C": 0.075, "O": 0.088}, "rms_displacement_along_one_axis_at_0_K_Å": {"Y": 0.036, "Ge": 0.034, "C": 0.05, "O": 0.057}, "rms_displacement_by_axis_at_298_K_Å": {"Y": {"a": 0.073, "b": 0.077, "c": 0.068}, "Ge": {"a": 0.06, "b": 0.063, "c": 0.065}, "C": {"a": 0.075, "b": 0.075, "c": 0.076}, "O": {"a": 0.085, "b": 0.09, "c": 0.091}}}, "ground_state": {"method": "r²SCAN", "program": "dft", "energy_above_hull_meV_per_atom": 0, "magnetic_order": "none"}, "notes_on_the_results": {"notes": ["The zone's boundary is listed only where a wave doubles the cell. The softest mode there has 56% of its kinetic energy on Y, 28% on O and 13% on Ge. Y moves furthest."]}, "run_times": {"this_property": ["r²SCAN single point, 298 runs: from 6 s (22 atoms, 4×4×4 k-mesh) to 35 s (44 atoms, 32 k-points) on 16 vCPUs, summing to 92 min.", "r²SCAN DFPT permittivity and Born charges with their ground state (22 atoms, 48 k-points, further k-points of its own for the field's response): 13 s on 16 vCPUs (AMD EPYC).", "phonopy, phonon spectrum and thermal properties from given force constants (22 atoms): 10 s on 4 vCPUs (AMD EPYC).", "phonopy, phonon density of states from given force constants (22 atoms): 5 s on 4 vCPUs (AMD EPYC).", "phonopy, phonon dispersion from given force constants (22 atoms): 2 s on 4 vCPUs (AMD EPYC).", "Together these used 25 vCPU-hours."]}}